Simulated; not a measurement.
{"material": "Pm-3m VRh₃(110) on P-4m2 InGaSb₂(100) [zincblende (110)]", "family": "metals on semiconductors and insulators", "design": {"substrate": "InGaSb2", "film": "VRh3", "fit": 1}, "method": "One abrupt interface between two stoichiometric slabs in vacuum, at 0 K, with the film strained to the substrate. Indices are on the axes of each space group's standard setting. Each crystal was relaxed beforehand in r²SCAN+rVV10 in VASP. The learned potential PET-MAD ranked its faces and endings, and with D3 chose the arrangement, and but for magnetic metals and some other magnets set the film's thinning and inner displacements and each slab's far face, which DFT holds as they are. r²SCAN+rVV10 in our DFT code (PAW, 480 eV, dipole correction) relaxed up to 6 Å on each side of the interface, and the same atoms of each slab alone, for up to three pairs of endings. The values are those of the pair with the highest work of separation less the cost of its two cuts, which is the potential's less what the bare slabs gain in DFT. Band edges are those of the unstrained bulk crystals in HSE06, plus any spin–orbit shift from r²SCAN in VASP, lined up by the atoms' potentials in each slab's middle, and followed to the interface along any field there.", "check_against_measurements": {"summary": "The barriers were compared with published measurements on 249 pairs, whatever face was measured and with a pair's two barriers related by its measured gap, and were 0.45 eV off for electrons and 0.53 for holes (root mean square), with the largest misses on wide gaps. Their differences between two substrates under one metal beat predicting none, though for electrons only narrowly without the gaps of over 5 eV, but those between two metals on one substrate didn't: they were 0.44 eV off against 0.38, though 70% of those measured at 0.2 eV or more had the right sign. The works were compared with those of 62 pairs, mostly from liquid drops on ceramics or glass and then raised by 28% (the median by which the solid metals' calculated surface energies exceed their liquids' measured surface tensions), and were 0.76 J/m² too high on average, most of all on nitrides, SiC and diamond, and their differences were worse than predicting none (1.04 against 0.54 J/m²). The dipole is unchecked. Where two metals' barriers were calculated to differ by 0.65 eV or more, the measured difference was typically a third of that, so a ranking of metals is the calculation's, and may not hold in real contacts. The 25 electron barriers that were calculated at 0.6 eV or less, with 1.5 eV or more for holes, were 0.5 eV too low on average. About a fifth of the library was added after this comparison: most of its magnets, ordered alloys and semimetals, every crystal of over 24 atoms, and those with Pr, Nd or a noble gas. Eleven electron barriers with those metals, seven of them Cr's, were then 0.77 eV off, or 0.43 without Cr on BN, which was 2.2 eV too low. Three more were stopped unfinished.", "properties": {"electron barrier": {"bar": "missed, with an error in a change of substrate of 0.63 eV, against a bar of 0.40 and 1.31 for predicting no change", "least_change_taken_as_resolved": "0.65 eV"}, "hole barrier": {"bar": "missed, with an error in a change of substrate of 0.80 eV, against a bar of 0.40 and 1.71 for predicting no change", "least_change_taken_as_resolved": "0.8 eV"}}, "failed": {"a barrier's change between two metals on one substrate": "an error of 0.44 eV, against a bar of 0.40 and 0.38 for predicting no change", "work of separation": "an error in a change of 1.04 J/m², against a bar of 0.45 and 0.54 for predicting no change"}}, "known_limit": "Against measurements of liquid metals on crystals with a gap, this method's works of separation did worse than predicting no change. They are those of ideal, clean faces, and can be many times the measured ones, above all on diamond, SiC and nitrides.", "warnings": ["Under this face, InGaSb₂'s ordered cell has planes with unlike shares of In and Ga, where a random alloy's are alike. So its bare levels and the values belong to this ordering and ending, and needn't be the alloy's.", "InGaSb₂ is a small ordered cell, which stands for a crystal whose mixed atoms are usually disordered. Its gap and band edges may differ from a random one's by a few tenths of an eV.", "Nothing tests how far the two crystals would react in time, or whether this interface could be grown. Other faces, endings or oxygen contents can give very different values."], "caution": "Some of these results are doubtful; see the notes after them.", "substrate": {"formula": "InGaSb2", "space_group": "P-4m2", "lattice_lengths_A": [4.445, 4.445, 6.388], "face": "(100)", "cells_in_the_ending": 1, "outer_planes_before_relaxing": "InSb, GaSb at 2.2 Å", "on_the_relaxed_bare_face": "each element's outermost atom lies at a depth of 0.0 Å for Sb, 0.7 Å for In and 2.4 Å for Ga", "hse06_gap_eV": 0.11, "r2scan_rvv10_gap_without_spin_orbit_coupling_eV": 0.06, "spin_orbit_coupling_included": true, "bare_ionisation_energy_eV": 4.44, "bare_electron_affinity_eV": 4.32}, "film": {"formula": "VRh3", "space_group": "Pm-3m", "lattice_lengths_A": [3.769, 3.769, 3.769], "face": "(110)", "cells_in_the_ending": 1, "outer_planes_before_relaxing": "Rh, VRh at 1.3 Å, Rh₂ at 2.7 Å (the cut goes through a plane of Rh₂, and leaves it partly filled, with Rh)", "on_the_relaxed_bare_face": "each element's outermost atom lies at a depth of 0.0 Å for Rh and 1.3 Å for V", "note": "The lattice lengths are the unstrained crystal's, and the bare levels the strained film's.", "bare_work_function_eV": 4.13}, "fit": "3 cells of VRh₃(110) on 2 of InGaSb₂(100), with [1-11] along [001], in 56.8 Å² and 100 atoms; the film is strained by −2.1% and −3.7% in the plane and +2.3% along its normal", "values": {"electron_barrier_eV": -0.02, "hole_barrier_eV": 0.13, "work_of_separation_J_per_m2": 3.35, "shortest_distance_across_A": 2.49, "interface_dipole_eV": -0.18}, "standard_errors": {"work_of_separation_J_per_m2": 0.02, "electron_barrier_eV": 0.22, "hole_barrier_eV": 0.22, "interface_dipole_eV": 0.26}, "definitions": {"electron_barrier_eV": "The substrate's conduction edge less the Fermi level.", "hole_barrier_eV": "The Fermi level less the substrate's valence edge.", "work_of_separation_J_per_m2": "The energy to part the interface into two relaxed slabs, with the film still strained.", "shortest_distance_across_A": "The shortest distance between an atom of the substrate and one of the film.", "interface_dipole_eV": "How far joining raises the film's levels against the substrate's, from where a common vacuum level puts them.", "standard_errors": "Rough allowances for tied endings, a field in a slab, charge in r²SCAN's bands or a semimetal's gap on the k-mesh. They aren't statistical, and leave out the method's own error."}, "search": ["the learned potential PET-MAD, with D3's dispersion, relaxed 64 placings of 6 pairs of endings, and has a work of separation of 3.40 J/m² for this one", "InGaSb₂ ends, before relaxing and in one cell of its face, in InSb, GaSb at 2.2 Å", "VRh₃ ends, before relaxing and in one cell of its face, in Rh, VRh at 1.3 Å, Rh₂ at 2.7 Å (the cut goes through a plane of Rh₂, and leaves it partly filled, with Rh)", "InGaSb₂'s indices are on its ordered cell's axes, and its (100) is the (110) face of its parent zincblende"], "other_endings": ["in the same DFT with InGaSb₂ ending in GaSb, InSb at 2.2 Å, which ranks 0.03 J/m² behind: electron barrier 0.15 eV, hole barrier −0.04 eV, dipole −0.50 eV and work of separation 3.31 J/m², with a bare ionisation energy of 4.59 eV for InGaSb₂ and Rh–Ga nearest across (its joined cell's furthest atom, of Rh, moved 2.25 Å; less sure, for charge in r²SCAN's own bands, a negative barrier and a rearranged joined cell)", "in the same DFT with InGaSb₂ ending in GaSb, InSb at 2.2 Å and VRh₃ ending in Rh₂, VRh at 1.3 Å, Rh₂ at 2.7 Å, which ranks 0.15 J/m² behind: electron barrier 0.10 eV, hole barrier 0.01 eV, dipole −0.22 eV and work of separation 3.02 J/m², with a bare ionisation energy of 4.59 eV for InGaSb₂, a bare work function of 4.35 eV for VRh₃ and Rh–Ga nearest across (its joined cell's furthest atom, of Ga, moved 0.86 Å; less sure, for charge in r²SCAN's own bands)", "another pair of endings ties with the first, in this ranking or in the potential's alone, so its values could have come first"], "bonding": "shortest distance across 2.49 Å (Rh–Ga, the film's atom first); contacts within 1.17 times their covalent radii and 0.7 Å of both atoms' shortest: Rh–Ga 3.5 per nm² at 2.49–2.50 Å, Rh–Sb 15.8 per nm² at 2.56–2.90 Å, Rh–In 17.6 per nm² at 2.61–3.17 Å, V–Sb 5.3 per nm² at 2.86–3.24 Å, V–In 7.0 per nm² at 2.93–3.07 Å", "structure": {"cell_A": [[0.0, 6.388, 0.0], [-8.889, 0.0, 0.0], [0.0, 0.0, 48.0]], "symbols": "Ga Sb In Sb Ga Sb In Sb Ga Sb In Sb Ga Sb In Sb Ga Sb In Sb Ga Sb In Sb Ga Sb In Sb Ga Sb In Sb Ga Sb In Sb Ga Sb In Sb Rh V Rh Rh Rh V Rh Rh Rh V Rh Rh Rh V Rh Rh Rh V Rh Rh Rh V Rh Rh Rh V Rh Rh Rh V Rh Rh Rh V Rh Rh Rh V Rh Rh Rh V Rh Rh Rh V Rh Rh Rh V Rh Rh Rh V Rh Rh Rh V Rh Rh", "substrate_atoms": 40, "positions_from_the_learned_potential_A": [[-2.23, 2.76, 7.85], [-4.45, 1.56, 6.99], [-4.44, 0.08, 9.42], [-2.22, 4.74, 9.58], [-2.22, 3.19, 11.75], [-4.44, 1.71, 11.75], [-4.44, 0.0, 13.97], [-2.22, 4.68, 13.97], [-2.22, 3.19, 16.2], [-4.44, 1.71, 16.2], [-4.44, 0.0, 18.42], [-2.22, 4.68, 18.42], [-2.22, 3.19, 20.64], [-4.44, 1.71, 20.64], [-4.58, 0.28, 23.14], [-2.39, 4.87, 22.63], [-2.04, 3.34, 24.68], [-3.94, 1.7, 25.66], [-6.94, 0.46, 27.19], [-4.01, 4.7, 27.45], [-6.67, 2.76, 7.85], [-0.0, 1.56, 6.99], [-8.89, 0.08, 9.42], [-6.67, 4.74, 9.58], [-6.67, 3.19, 11.75], [0.0, 1.71, 11.75], [0.0, 0.0, 13.97], [-6.67, 4.68, 13.97], [-6.67, 3.19, 16.2], [0.0, 1.71, 16.2], [0.0, 0.0, 18.42], [-6.67, 4.68, 18.42], [-6.67, 3.19, 20.64], [0.0, 1.71, 20.64], [-8.79, 6.11, 22.61], [-6.52, 4.57, 23.04], [-6.91, 3.57, 25.61], [-8.71, 1.77, 24.57], [-0.96, 2.51, 27.3], [-0.89, 5.73, 26.03], [-2.29, 0.69, 41.01], [-3.3, 2.44, 39.76], [-1.88, 4.49, 39.86], [-4.08, 4.52, 38.45], [-2.62, 0.23, 38.47], [-1.87, 4.5, 37.17], [-3.35, 2.37, 37.12], [-2.61, 0.24, 35.77], [-4.1, 4.5, 35.76], [-3.35, 2.37, 34.43], [-1.87, 4.5, 34.43], [-4.09, 4.49, 33.07], [-2.62, 0.24, 33.06], [-1.86, 4.5, 31.71], [-3.36, 2.37, 31.7], [-2.59, 0.28, 30.29], [-4.04, 4.54, 30.38], [-3.36, 2.38, 29.1], [-1.82, 4.5, 28.89], [-2.6, 0.47, 27.61], [-5.25, 2.82, 41.01], [-6.26, 4.57, 39.76], [-4.84, 0.23, 39.86], [-7.04, 0.26, 38.45], [-5.58, 2.36, 38.47], [-4.83, 0.24, 37.17], [-6.32, 4.5, 37.12], [-5.58, 2.37, 35.77], [-7.06, 0.24, 35.76], [-6.32, 4.5, 34.43], [-4.84, 0.24, 34.43], [-7.07, 0.24, 33.08], [-5.58, 2.36, 33.06], [-4.82, 0.25, 31.71], [-6.31, 4.5, 31.74], [-5.57, 2.41, 30.33], [-7.03, 0.26, 30.43], [-6.28, 4.56, 29.2], [-4.88, 0.3, 28.98], [-5.58, 2.68, 27.51], [-8.22, 4.95, 41.01], [-0.33, 0.31, 39.76], [-7.8, 2.36, 39.86], [-1.11, 2.39, 38.45], [-8.54, 4.49, 38.47], [-7.8, 2.37, 37.17], [-0.39, 0.24, 37.12], [-8.54, 4.5, 35.77], [-1.13, 2.37, 35.76], [-0.39, 0.24, 34.43], [-7.8, 2.37, 34.43], [-1.14, 2.37, 33.07], [-8.54, 4.5, 33.06], [-7.8, 2.37, 31.73], [-0.4, 0.24, 31.69], [-8.52, 4.51, 30.33], [-1.13, 2.42, 30.38], [-0.36, 0.22, 29.07], [-7.81, 2.31, 29.04], [-8.09, 4.55, 27.59]], "relaxed_positions_A": [[-2.23, 2.76, 7.85], [-4.45, 1.56, 6.99], [-4.44, 0.08, 9.42], [-2.22, 4.74, 9.58], [-2.22, 3.19, 11.75], [-4.44, 1.71, 11.75], [-4.44, 0.0, 13.97], [-2.22, 4.68, 13.97], [-2.22, 3.19, 16.2], [-4.44, 1.71, 16.2], [-4.44, 0.0, 18.42], [-2.22, 4.68, 18.42], [-2.22, 3.19, 20.64], [-4.44, 1.71, 20.64], [-4.57, 0.3, 23.15], [-2.37, 4.89, 22.63], [-2.04, 3.32, 24.68], [-3.94, 1.69, 25.71], [-6.96, 0.44, 27.29], [-4.03, 4.69, 27.51], [-6.67, 2.76, 7.85], [-0.0, 1.56, 6.99], [-8.89, 0.08, 9.42], [-6.67, 4.74, 9.58], [-6.67, 3.19, 11.75], [0.0, 1.71, 11.75], [0.0, 0.0, 13.97], [-6.67, 4.68, 13.97], [-6.67, 3.19, 16.2], [0.0, 1.71, 16.2], [0.0, 0.0, 18.42], [-6.67, 4.68, 18.42], [-6.67, 3.19, 20.64], [0.0, 1.71, 20.64], [-8.75, 6.09, 22.57], [-6.48, 4.54, 23.07], [-7.0, 3.5, 25.66], [-8.75, 1.74, 24.54], [-0.99, 2.5, 27.38], [-0.87, 5.76, 26.04], [-2.3, 0.69, 41.06], [-3.31, 2.43, 39.81], [-1.89, 4.49, 39.91], [-4.09, 4.52, 38.51], [-2.63, 0.23, 38.52], [-1.88, 4.5, 37.22], [-3.37, 2.37, 37.17], [-2.63, 0.24, 35.82], [-4.11, 4.49, 35.82], [-3.36, 2.37, 34.48], [-1.88, 4.5, 34.48], [-4.1, 4.5, 33.12], [-2.62, 0.25, 33.12], [-1.87, 4.51, 31.77], [-3.37, 2.37, 31.73], [-2.59, 0.27, 30.3], [-4.06, 4.55, 30.41], [-3.35, 2.37, 29.16], [-1.84, 4.5, 28.96], [-2.59, 0.43, 27.64], [-5.26, 2.82, 41.06], [-6.27, 4.56, 39.81], [-4.85, 0.23, 39.91], [-7.05, 0.26, 38.51], [-5.59, 2.36, 38.52], [-4.84, 0.24, 37.22], [-6.33, 4.5, 37.17], [-5.59, 2.37, 35.82], [-7.07, 0.24, 35.82], [-6.33, 4.5, 34.48], [-4.85, 0.24, 34.48], [-7.07, 0.24, 33.13], [-5.58, 2.37, 33.12], [-4.83, 0.24, 31.76], [-6.31, 4.5, 31.78], [-5.57, 2.41, 30.34], [-7.04, 0.27, 30.46], [-6.31, 4.55, 29.25], [-4.87, 0.3, 29.04], [-5.59, 2.66, 27.55], [-8.23, 4.95, 41.06], [-0.35, 0.3, 39.81], [-7.82, 2.36, 39.91], [-1.12, 2.39, 38.51], [-8.56, 4.49, 38.52], [-7.81, 2.37, 37.22], [-0.4, 0.24, 37.17], [-8.55, 4.5, 35.82], [-1.14, 2.36, 35.82], [-0.4, 0.24, 34.48], [-7.81, 2.37, 34.48], [-1.15, 2.38, 33.12], [-8.55, 4.5, 33.12], [-7.81, 2.37, 31.77], [-0.41, 0.25, 31.75], [-8.53, 4.52, 30.36], [-1.13, 2.42, 30.44], [-0.35, 0.22, 29.12], [-7.82, 2.31, 29.09], [-8.15, 4.53, 27.63]], "largest_force_eV_per_A": 0.038}, "notes_on_the_results": {"warnings": ["r²SCAN inverts InGaSb₂'s bands, at least with spin–orbit coupling, so its shifts are those of its p and s levels at Γ, which were told apart once beforehand. Its edges are less sure for that.", "The Fermi level has reached r²SCAN's own conduction band, whose carriers hold it back, so the barriers are less sure. The edges are read just behind the relaxed atoms.", "A negative barrier's size isn't reliable, since the edges were corrected after the charge had settled, and the k-mesh misses the band's extremum. It means that there is little or no barrier, and that the other is about the gap.", "The joined cell has rearranged, moving an atom of Sb in InGaSb₂ by 3.5 Å, and another search could end elsewhere.", "The crystals have begun to react or mix, and the values include that. These atoms have lost at least half of their shortest bonds to their own crystal, and are bonded to the other: 2 Sb of InGaSb₂ (from In to Rh) and 1 Ga of InGaSb₂ (from Sb to Rh)."]}, "run_times": ["structure search with the learned potential PET-MAD and D3 (100 atoms): 387 s on 16 vCPUs (Intel Xeon).", "r²SCAN+rVV10 potentials and edges of a bulk crystal in our DFT code (4 atoms): 4 s on 16 vCPUs (AMD EPYC).", "HSE06 band edges of a bulk crystal in our DFT code (4 atoms): 6 s on 16 vCPUs (AMD EPYC).", "r²SCAN+rVV10 relaxation of a slab in our DFT code, 7 runs (40 to 100 atoms): 47 to 652 s each on 16 vCPUs (AMD EPYC, Intel Xeon).", "r²SCAN+rVV10 single point of a slab in our DFT code, 7 runs (40 to 100 atoms): 48 to 865 s each on 16 vCPUs (Intel Xeon)."]}